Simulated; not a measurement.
{"material": "Pmc2₁ AlGaN₂(110) [wurtzite (10-10)] on I4/mcm RbN₃(100)", "family": "junctions of semiconductors and insulators", "design": {"substrate": "RbN3", "film": "AlGaN2", "fit": 1}, "method": "One abrupt interface between two stoichiometric slabs in vacuum, at 0 K, with the film strained to the substrate. Indices are on the axes of each space group's standard setting. Each crystal was relaxed beforehand in r²SCAN+rVV10 in VASP. The learned potential PET-MAD ranked its faces and endings, and with D3 chose the arrangement, and but for magnetic metals and some other magnets set the film's thinning and inner displacements and each slab's far face, which DFT holds as they are. r²SCAN+rVV10 in our DFT code (PAW, 480 eV, dipole correction) relaxed up to 6 Å on each side of the interface, and the same atoms of each slab alone, for up to three pairs of endings. The values are those of the pair with the highest work of separation less the cost of its two cuts, which is the potential's less what the bare slabs gain in DFT. Band edges are those of the unstrained bulk crystals in HSE06, plus any spin–orbit shift from r²SCAN in VASP, lined up by the atoms' potentials in each slab's middle, and followed to the interface along any field there.", "check_against_measurements": {"summary": "The valence offsets were compared with published measurements on 103 pairs, whatever face was measured, and the conduction offsets on 40, many of them derived from measured gaps. They were 0.91 and 0.93 eV off (root mean square). Half of the valence offsets were within 0.38 eV, but 19 missed by over 1 eV, and the worst by 3.9 eV. Sorted afterwards, those with a face that is said to be made neutral by a partly filled plane, or with a warning of a field, did no better than predicting no change, and those with a gap of over 6 eV were about 1.2 eV off. The work and the dipole are unchecked. About a fifth of the library was added after this comparison: most of its magnets, ordered alloys and semimetals, every crystal of over 24 atoms, and those with Pr, Nd or a noble gas.", "properties": {"valence offset": {"bar": "missed, with a mean error in a change of 0.92 eV, against a bar of 0.35 and 1.76 for predicting no change", "least_change_taken_as_resolved": "0.95 eV"}, "conduction offset": {"bar": "missed, with a mean error in a change of 0.70 eV, against a bar of 0.35 and 1.42 for predicting no change", "least_change_taken_as_resolved": "0.95 eV"}}}, "warnings": ["AlGaN₂ is a small ordered cell, which stands for a crystal whose mixed atoms are usually disordered. Its gap and band edges may differ from a random one's by a few tenths of an eV.", "Nothing tests how far the two crystals would react in time, or whether this interface could be grown. Other faces, endings or oxygen contents can give very different values."], "caution": "Some of these results are doubtful; see the notes after them.", "substrate": {"formula": "RbN3", "space_group": "I4/mcm", "lattice_lengths_A": [6.255, 6.255, 7.357], "face": "(100)", "cells_in_the_ending": 1, "outer_planes_before_relaxing": "N₂, Rb₂N₂ at 0.8 Å, N₂ at 1.7 Å", "on_the_relaxed_bare_face": "each element's outermost atom lies at a depth of 0.0 Å for N and 0.8 Å for Rb", "hse06_gap_eV": 5.56, "r2scan_rvv10_gap_without_spin_orbit_coupling_eV": 4.67, "spin_orbit_coupling_included": true, "bare_ionisation_energy_eV": 6.04, "bare_electron_affinity_eV": 0.48}, "film": {"formula": "AlGaN2", "space_group": "Pmc2_1", "lattice_lengths_A": [3.141, 5.435, 5.088], "face": "(110)", "cells_in_the_ending": 1, "outer_planes_before_relaxing": "AlGaN₂, AlGaN₂ at 0.9 Å, AlGaN₂ at 2.7 Å", "on_the_relaxed_bare_face": "each element's outermost atom lies at a depth of 0.0 Å for N, 0.2 Å for Ga and 0.2 Å for Al", "note": "The lattice lengths are the unstrained crystal's, and the bare levels the strained film's.", "hse06_gap_eV": 4.39, "r2scan_rvv10_gap_without_spin_orbit_coupling_eV": 3.55, "spin_orbit_coupling_included": true, "bare_ionisation_energy_eV": 6.73, "bare_electron_affinity_eV": 2.34}, "fit": "3 cells of AlGaN₂(110) on 2 of RbN₃(100), with [1-10] along [010], in 92.0 Å² and 264 atoms; the film is strained by −0.4% and −3.6% in the plane and +1.3% along its normal", "values": {"valence_offset_eV": 1.24, "conduction_offset_eV": 0.07, "work_of_separation_J_per_m2": 0.85, "shortest_distance_across_A": 1.98, "interface_dipole_eV": 1.93, "alignment": "between types I and II, as the two conduction edges are nearly level"}, "standard_errors": {}, "definitions": {"valence_offset_eV": "The film's valence edge less the substrate's.", "conduction_offset_eV": "The film's conduction edge less the substrate's.", "work_of_separation_J_per_m2": "The energy to part the interface into two relaxed slabs, with the film still strained.", "shortest_distance_across_A": "The shortest distance between an atom of the substrate and one of the film.", "interface_dipole_eV": "How far joining raises the film's levels against the substrate's, from where a common vacuum level puts them."}, "search": ["the learned potential PET-MAD, with D3's dispersion, relaxed 32 placings, and has a work of separation of 0.94 J/m² for this one", "RbN₃ ends, before relaxing and in one cell of its face, in N₂, Rb₂N₂ at 0.8 Å, N₂ at 1.7 Å", "AlGaN₂ ends, before relaxing and in one cell of its face, in AlGaN₂, AlGaN₂ at 0.9 Å, AlGaN₂ at 2.7 Å", "AlGaN₂'s indices are on its ordered cell's axes, and its (110) is the (10-10) face of its parent wurtzite"], "other_endings": [], "bonding": "shortest distance across 1.98 Å (Al–N, the film's atom first); contacts within 1.17 times their covalent radii and 0.7 Å of both atoms' shortest: Al–N 3.3 per nm² at 1.98–2.09 Å, N–Rb 5.4 per nm² at 2.91–3.05 Å, Al–Rb 3.3 per nm² at 3.43–3.64 Å, Ga–Rb 2.2 per nm² at 3.44–3.54 Å", "structure": {"cell_A": [[6.255, 0.0, 0.0], [0.0, 14.715, 0.0], [0.0, 0.0, 50.4]], "symbols": "N N Rb Rb N N N N N N Rb Rb N N N N N N Rb Rb N N N N N N Rb Rb N N N N N N Rb Rb N N N N N N Rb Rb N N N N N N Rb Rb N N N N N N Rb Rb N N N N N N Rb Rb N N N N N N Rb Rb N N N N N N Rb Rb N N N N N N Rb Rb N N N N N Ga Al N N Al Ga N N Ga Al N N Al Ga N N Ga Al N N Al Ga N N Ga Al N N Al Ga N N Ga Al N N Al Ga N N Ga Al N N Al Ga N N Ga Al N N Al Ga N N Ga Al N N Al Ga N N Ga Al N N Al Ga N N Ga Al N N Al Ga N N Ga Al N N Al Ga N N Ga Al N N Al Ga N N Ga Al N N Al Ga N N Ga Al N N Al Ga N N Ga Al N N Al Ga N N Ga Al N N Al Ga N N Ga Al N N Al Ga N N Ga Al N N Al Ga N N Ga Al N N Al Ga N N Ga Al N N Al Ga N N Ga Al N N Al Ga N", "substrate_atoms": 96, "positions_from_the_learned_potential_A": [[0.95, 14.69, 6.82], [5.3, 3.66, 6.83], [3.14, 5.51, 7.56], [3.12, 1.83, 7.56], [0.04, 14.7, 7.55], [6.22, 3.66, 7.55], [5.37, 7.36, 8.29], [0.9, 3.67, 8.28], [3.94, 3.67, 9.84], [2.31, 14.7, 9.84], [0.0, 1.84, 10.63], [6.25, 5.51, 10.63], [3.12, 3.67, 10.68], [3.14, 14.71, 10.68], [2.29, 3.68, 11.51], [3.96, 0.0, 11.51], [0.84, 0.0, 12.97], [5.42, 3.68, 12.97], [3.13, 5.52, 13.81], [3.13, 1.84, 13.81], [0.0, 0.0, 13.81], [0.0, 3.68, 13.81], [5.42, 7.36, 14.64], [0.84, 3.68, 14.64], [3.96, 3.68, 16.1], [2.29, 0.0, 16.1], [0.0, 1.84, 16.93], [0.0, 5.52, 16.93], [3.13, 3.68, 16.93], [3.13, 0.0, 16.93], [2.29, 3.68, 17.77], [3.96, 0.0, 17.77], [0.78, 0.01, 19.38], [5.41, 3.66, 19.11], [3.21, 5.49, 19.99], [3.2, 1.81, 20.09], [6.2, 14.68, 20.22], [0.04, 3.64, 19.88], [5.38, 7.47, 20.89], [0.93, 3.62, 20.65], [4.42, 3.69, 22.11], [2.39, 0.07, 22.76], [0.15, 2.2, 23.56], [0.28, 5.47, 22.79], [3.43, 3.76, 22.74], [3.16, 0.46, 23.54], [2.44, 3.83, 23.34], [3.97, 0.89, 24.29], [0.95, 7.33, 6.82], [5.3, 11.02, 6.83], [3.14, 12.87, 7.56], [3.12, 9.18, 7.56], [0.04, 7.35, 7.55], [6.22, 11.02, 7.55], [5.37, 0.0, 8.29], [0.9, 11.03, 8.28], [3.94, 11.03, 9.84], [2.31, 7.34, 9.84], [0.0, 9.19, 10.63], [6.25, 12.87, 10.63], [3.12, 11.03, 10.68], [3.14, 7.35, 10.68], [2.29, 11.04, 11.51], [3.96, 7.36, 11.51], [0.84, 7.36, 12.97], [5.42, 11.04, 12.97], [3.13, 12.88, 13.81], [3.13, 9.2, 13.81], [0.0, 7.36, 13.81], [0.0, 11.04, 13.81], [5.42, 14.71, 14.64], [0.84, 11.04, 14.64], [3.96, 11.04, 16.1], [2.29, 7.36, 16.1], [0.0, 9.2, 16.93], [0.0, 12.88, 16.93], [3.13, 11.04, 16.93], [3.13, 7.36, 16.93], [2.29, 11.04, 17.77], [3.96, 7.36, 17.77], [0.85, 7.34, 19.31], [5.32, 11.02, 19.42], [3.02, 12.92, 20.11], [3.05, 9.18, 20.12], [6.24, 7.41, 20.1], [6.19, 11.0, 20.22], [5.37, 14.63, 21.05], [0.8, 10.98, 21.02], [3.92, 10.87, 24.28], [2.67, 7.26, 22.94], [5.94, 8.78, 23.56], [5.94, 13.05, 23.58], [2.74, 10.9, 24.19], [3.4, 6.73, 23.67], [1.58, 10.91, 24.2], [4.19, 6.18, 24.35], [5.81, 6.0, 43.58], [5.79, 7.79, 43.33], [2.66, 7.81, 43.33], [2.62, 6.07, 43.58], [1.12, 8.54, 42.68], [1.11, 10.4, 42.74], [4.2, 10.42, 42.74], [4.19, 8.49, 42.62], [1.12, 6.01, 40.86], [1.1, 7.93, 40.79], [4.22, 7.93, 40.79], [4.19, 6.08, 40.82], [2.69, 8.54, 39.92], [2.66, 10.41, 39.92], [5.78, 10.41, 39.91], [5.76, 8.47, 39.88], [2.68, 6.02, 38.11], [2.66, 7.95, 38.09], [5.78, 7.94, 38.07], [5.76, 6.07, 38.06], [4.26, 8.53, 37.17], [4.22, 10.4, 37.16], [1.09, 10.39, 37.14], [1.06, 8.46, 37.12], [4.25, 6.02, 35.35], [4.23, 7.95, 35.33], [1.1, 7.94, 35.32], [1.07, 6.07, 35.3], [5.82, 8.53, 34.42], [5.79, 10.4, 34.4], [2.66, 10.39, 34.39], [2.63, 8.46, 34.37], [5.82, 6.02, 32.6], [5.79, 7.95, 32.57], [2.66, 7.94, 32.56], [2.64, 6.07, 32.55], [1.13, 8.53, 31.66], [1.1, 10.4, 31.65], [4.22, 10.39, 31.63], [4.19, 8.46, 31.61], [1.12, 6.02, 29.83], [1.11, 7.95, 29.81], [4.22, 7.95, 29.8], [4.19, 6.08, 29.8], [2.7, 8.52, 28.91], [2.67, 10.38, 28.93], [5.79, 10.38, 28.91], [5.77, 8.46, 28.88], [2.7, 6.04, 27.09], [2.69, 7.97, 26.99], [5.78, 7.96, 27.02], [5.74, 6.09, 27.02], [4.28, 8.56, 26.18], [4.24, 10.34, 26.27], [1.12, 10.29, 26.32], [1.06, 8.46, 26.15], [5.81, 10.91, 43.58], [5.79, 12.7, 43.33], [2.66, 12.71, 43.33], [2.62, 10.97, 43.58], [1.12, 13.45, 42.68], [1.11, 0.59, 42.74], [4.2, 0.61, 42.74], [4.19, 13.4, 42.62], [1.12, 10.91, 40.86], [1.1, 12.83, 40.79], [4.22, 12.83, 40.79], [4.19, 10.98, 40.82], [2.69, 13.44, 39.92], [2.66, 0.6, 39.92], [5.78, 0.6, 39.91], [5.76, 13.38, 39.88], [2.68, 10.93, 38.11], [2.66, 12.86, 38.09], [5.78, 12.84, 38.07], [5.76, 10.98, 38.06], [4.26, 13.44, 37.17], [4.22, 0.59, 37.16], [1.09, 0.58, 37.14], [1.06, 13.37, 37.12], [4.25, 10.93, 35.35], [4.23, 12.86, 35.33], [1.1, 12.84, 35.32], [1.07, 10.98, 35.3], [5.82, 13.44, 34.42], [5.79, 0.59, 34.4], [2.66, 0.58, 34.39], [2.63, 13.37, 34.37], [5.82, 10.93, 32.6], [5.79, 12.86, 32.57], [2.66, 12.84, 32.56], [2.64, 10.98, 32.55], [1.13, 13.44, 31.66], [1.1, 0.59, 31.65], [4.22, 0.58, 31.63], [4.19, 13.37, 31.61], [1.13, 10.93, 29.84], [1.11, 12.86, 29.81], [4.22, 12.85, 29.8], [4.2, 10.99, 29.8], [2.69, 13.45, 28.91], [2.67, 0.59, 28.93], [5.76, 0.58, 28.91], [5.76, 13.37, 28.89], [2.7, 10.94, 27.13], [2.69, 12.85, 27.01], [5.77, 12.86, 27.05], [5.79, 11.0, 27.03], [4.28, 13.4, 26.19], [4.18, 0.48, 26.19], [1.09, 0.45, 26.49], [1.06, 13.38, 26.17], [5.81, 1.1, 43.58], [5.79, 2.89, 43.33], [2.66, 2.9, 43.33], [2.62, 1.16, 43.58], [1.12, 3.64, 42.68], [1.11, 5.5, 42.74], [4.2, 5.51, 42.74], [4.19, 3.59, 42.62], [1.12, 1.1, 40.86], [1.1, 3.02, 40.79], [4.22, 3.03, 40.79], [4.19, 1.17, 40.82], [2.69, 3.63, 39.92], [2.66, 5.5, 39.92], [5.78, 5.5, 39.91], [5.76, 3.57, 39.88], [2.68, 1.12, 38.11], [2.66, 3.05, 38.09], [5.78, 3.03, 38.07], [5.76, 1.17, 38.06], [4.26, 3.63, 37.17], [4.22, 5.49, 37.16], [1.09, 5.49, 37.14], [1.06, 3.56, 37.12], [4.25, 1.12, 35.35], [4.23, 3.05, 35.33], [1.1, 3.03, 35.32], [1.07, 1.17, 35.3], [5.82, 3.63, 34.42], [5.79, 5.49, 34.4], [2.66, 5.49, 34.39], [2.63, 3.56, 34.37], [5.82, 1.12, 32.6], [5.79, 3.05, 32.57], [2.66, 3.03, 32.56], [2.64, 1.17, 32.55], [1.13, 3.63, 31.66], [1.1, 5.49, 31.65], [4.22, 5.49, 31.63], [4.19, 3.56, 31.61], [1.12, 1.12, 29.83], [1.11, 3.06, 29.8], [4.21, 3.05, 29.8], [4.19, 1.19, 29.81], [2.69, 3.63, 28.89], [2.67, 5.48, 28.91], [5.76, 5.48, 28.9], [5.76, 3.56, 28.87], [2.7, 1.14, 27.11], [2.7, 3.07, 26.96], [5.74, 3.07, 27.01], [5.71, 1.19, 27.0], [4.27, 3.63, 26.13], [4.21, 5.43, 26.16], [1.09, 5.35, 26.45], [1.04, 3.56, 26.15]], "relaxed_positions_A": [[0.95, 14.69, 6.82], [5.3, 3.66, 6.83], [3.14, 5.51, 7.56], [3.12, 1.83, 7.56], [0.04, 14.7, 7.55], [6.22, 3.66, 7.55], [5.37, 7.36, 8.29], [0.9, 3.67, 8.28], [3.94, 3.67, 9.84], [2.31, 14.7, 9.84], [0.0, 1.84, 10.63], [6.25, 5.51, 10.63], [3.12, 3.67, 10.68], [3.14, 14.71, 10.68], [2.29, 3.68, 11.51], [3.96, 0.0, 11.51], [0.84, 0.0, 12.97], [5.42, 3.68, 12.97], [3.13, 5.52, 13.81], [3.13, 1.84, 13.81], [0.0, 0.0, 13.81], [0.0, 3.68, 13.81], [5.42, 7.36, 14.64], [0.84, 3.68, 14.64], [3.96, 3.68, 16.1], [2.29, 0.0, 16.1], [0.0, 1.84, 16.93], [0.0, 5.52, 16.93], [3.13, 3.68, 16.93], [3.13, 0.0, 16.93], [2.29, 3.68, 17.77], [3.96, 0.0, 17.77], [0.81, 0.01, 19.32], [5.41, 3.66, 19.07], [3.25, 5.48, 20.04], [3.2, 1.84, 20.1], [6.24, 14.67, 20.16], [0.05, 3.68, 19.84], [5.47, 7.42, 20.9], [0.94, 3.71, 20.6], [4.53, 3.67, 22.08], [2.45, 0.05, 22.64], [0.21, 2.1, 23.53], [0.33, 5.42, 22.94], [3.5, 3.68, 22.66], [3.19, 0.46, 23.44], [2.47, 3.69, 23.21], [3.94, 0.91, 24.23], [0.95, 7.33, 6.82], [5.3, 11.02, 6.83], [3.14, 12.87, 7.56], [3.12, 9.18, 7.56], [0.04, 7.35, 7.55], [6.22, 11.02, 7.55], [5.37, 0.0, 8.29], [0.9, 11.03, 8.28], [3.94, 11.03, 9.84], [2.31, 7.34, 9.84], [0.0, 9.19, 10.63], [6.25, 12.87, 10.63], [3.12, 11.03, 10.68], [3.14, 7.35, 10.68], [2.29, 11.04, 11.51], [3.96, 7.36, 11.51], [0.84, 7.36, 12.97], [5.42, 11.04, 12.97], [3.13, 12.88, 13.81], [3.13, 9.2, 13.81], [0.0, 7.36, 13.81], [0.0, 11.04, 13.81], [5.42, 14.71, 14.64], [0.84, 11.04, 14.64], [3.96, 11.04, 16.1], [2.29, 7.36, 16.1], [0.0, 9.2, 16.93], [0.0, 12.88, 16.93], [3.13, 11.04, 16.93], [3.13, 7.36, 16.93], [2.29, 11.04, 17.77], [3.96, 7.36, 17.77], [0.89, 7.35, 19.25], [5.31, 11.03, 19.36], [3.04, 12.93, 20.13], [3.08, 9.14, 20.16], [6.31, 7.38, 20.07], [6.2, 11.01, 20.14], [5.42, 14.63, 21.01], [0.82, 10.99, 20.92], [3.91, 10.89, 24.21], [2.71, 7.24, 22.75], [5.87, 8.76, 23.55], [5.9, 13.04, 23.56], [2.74, 10.91, 24.07], [3.39, 6.71, 23.54], [1.57, 10.9, 24.04], [4.12, 6.18, 24.29], [5.79, 6.02, 43.52], [5.76, 7.81, 43.28], [2.63, 7.83, 43.28], [2.6, 6.09, 43.53], [1.1, 8.56, 42.63], [1.08, 10.42, 42.69], [4.18, 10.43, 42.69], [4.17, 8.51, 42.57], [1.1, 6.02, 40.81], [1.07, 7.94, 40.74], [4.19, 7.95, 40.73], [4.16, 6.09, 40.77], [2.66, 8.56, 39.87], [2.64, 10.42, 39.87], [5.75, 10.43, 39.86], [5.73, 8.49, 39.83], [2.66, 6.04, 38.06], [2.63, 7.97, 38.03], [5.76, 7.95, 38.02], [5.73, 6.09, 38.01], [4.23, 8.55, 37.12], [4.2, 10.42, 37.11], [1.07, 10.41, 37.09], [1.04, 8.48, 37.07], [4.22, 6.04, 35.3], [4.2, 7.97, 35.28], [1.07, 7.95, 35.27], [1.05, 6.09, 35.25], [5.8, 8.55, 34.37], [5.76, 10.42, 34.35], [2.63, 10.41, 34.34], [2.6, 8.48, 34.32], [5.79, 6.04, 32.55], [5.77, 7.97, 32.52], [2.64, 7.95, 32.51], [2.61, 6.09, 32.5], [1.11, 8.55, 31.61], [1.07, 10.42, 31.6], [4.2, 10.41, 31.58], [4.17, 8.48, 31.56], [1.1, 6.03, 29.78], [1.09, 7.97, 29.76], [4.2, 7.97, 29.75], [4.17, 6.11, 29.75], [2.67, 8.55, 28.84], [2.65, 10.4, 28.87], [5.77, 10.4, 28.85], [5.74, 8.48, 28.82], [2.68, 6.06, 27.04], [2.68, 7.99, 26.92], [5.75, 7.97, 26.97], [5.7, 6.11, 26.97], [4.26, 8.58, 26.1], [4.21, 10.36, 26.21], [1.09, 10.29, 26.29], [1.04, 8.46, 26.07], [5.79, 10.93, 43.52], [5.76, 12.72, 43.28], [2.63, 12.73, 43.28], [2.6, 10.99, 43.53], [1.1, 13.47, 42.63], [1.08, 0.61, 42.69], [4.18, 0.62, 42.69], [4.17, 13.42, 42.57], [1.1, 10.93, 40.81], [1.07, 12.85, 40.74], [4.19, 12.85, 40.73], [4.16, 11.0, 40.77], [2.66, 13.46, 39.87], [2.64, 0.61, 39.87], [5.75, 0.62, 39.86], [5.73, 13.4, 39.83], [2.66, 10.94, 38.06], [2.63, 12.87, 38.03], [5.76, 12.86, 38.02], [5.73, 10.99, 38.01], [4.23, 13.46, 37.12], [4.2, 0.61, 37.11], [1.07, 0.6, 37.09], [1.04, 13.38, 37.07], [4.22, 10.94, 35.3], [4.2, 12.87, 35.28], [1.07, 12.86, 35.27], [1.05, 10.99, 35.25], [5.8, 13.46, 34.37], [5.76, 0.61, 34.35], [2.63, 0.6, 34.34], [2.6, 13.38, 34.32], [5.79, 10.94, 32.55], [5.77, 12.87, 32.52], [2.64, 12.86, 32.51], [2.61, 10.99, 32.5], [1.11, 13.46, 31.61], [1.07, 0.61, 31.6], [4.2, 0.6, 31.58], [4.17, 13.38, 31.56], [1.1, 10.94, 29.79], [1.09, 12.88, 29.76], [4.2, 12.87, 29.75], [4.18, 11.01, 29.74], [2.67, 13.46, 28.85], [2.65, 0.6, 28.88], [5.74, 0.6, 28.86], [5.74, 13.39, 28.82], [2.67, 10.96, 27.06], [2.67, 12.88, 26.94], [5.75, 12.88, 26.98], [5.75, 11.02, 26.97], [4.26, 13.43, 26.1], [4.16, 0.51, 26.15], [1.07, 0.47, 26.44], [1.04, 13.4, 26.09], [5.79, 1.12, 43.52], [5.76, 2.91, 43.28], [2.63, 2.92, 43.28], [2.6, 1.18, 43.53], [1.1, 3.66, 42.63], [1.08, 5.52, 42.69], [4.18, 5.53, 42.69], [4.17, 3.61, 42.57], [1.1, 1.12, 40.81], [1.07, 3.04, 40.74], [4.19, 3.04, 40.73], [4.16, 1.19, 40.77], [2.66, 3.65, 39.87], [2.64, 5.52, 39.87], [5.75, 5.52, 39.86], [5.73, 3.59, 39.83], [2.66, 1.13, 38.06], [2.63, 3.06, 38.03], [5.76, 3.05, 38.02], [5.73, 1.18, 38.01], [4.23, 3.65, 37.12], [4.2, 5.51, 37.11], [1.07, 5.51, 37.09], [1.04, 3.58, 37.07], [4.22, 1.13, 35.3], [4.2, 3.06, 35.28], [1.07, 3.05, 35.27], [1.05, 1.18, 35.25], [5.8, 3.65, 34.37], [5.76, 5.51, 34.35], [2.63, 5.51, 34.34], [2.6, 3.58, 34.32], [5.79, 1.13, 32.55], [5.77, 3.06, 32.52], [2.64, 3.05, 32.51], [2.61, 1.18, 32.5], [1.11, 3.65, 31.61], [1.07, 5.51, 31.6], [4.2, 5.51, 31.58], [4.17, 3.58, 31.56], [1.1, 1.13, 29.78], [1.09, 3.07, 29.75], [4.19, 3.07, 29.74], [4.17, 1.21, 29.75], [2.67, 3.65, 28.83], [2.65, 5.5, 28.87], [5.74, 5.5, 28.85], [5.73, 3.57, 28.81], [2.68, 1.16, 27.06], [2.68, 3.09, 26.9], [5.72, 3.09, 26.95], [5.69, 1.22, 26.95], [4.25, 3.66, 26.06], [4.18, 5.44, 26.12], [1.07, 5.37, 26.4], [1.02, 3.58, 26.07]], "largest_force_eV_per_A": 0.052}, "notes_on_the_results": {"warnings": ["The joined cell has rearranged, moving an atom of N in RbN₃ by 1.9 Å, and another search could end elsewhere."]}, "run_times": ["structure search with the learned potential PET-MAD and D3 (264 atoms): 892 s on 16 vCPUs (AMD EPYC).", "r²SCAN+rVV10 potentials and edges of a bulk crystal in our DFT code, 2 runs (8 atoms): 5 to 7 s each on 16 vCPUs (AMD EPYC).", "HSE06 band edges of a bulk crystal in our DFT code, 2 runs (8 atoms): 7 s each on 16 vCPUs (AMD EPYC).", "r²SCAN+rVV10 relaxation of a slab in our DFT code, 3 runs (96 to 264 atoms): 124 to 2,530 s each on 16 vCPUs (Intel Xeon).", "r²SCAN+rVV10 single point of a slab in our DFT code, 3 runs (96 to 264 atoms): 58 to 677 s each on 16 vCPUs (Intel Xeon)."]}